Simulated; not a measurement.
{"formula": "Sr4Rh2TiO9", "space_group": "P321", "property": "effective masses", "method": {"name": "r²SCAN without spin–orbit coupling or phonons, as the bare bands' conductivity masses, averaged over each edge's carriers at 300 K", "program": "The DFT code and BoltzTraP2 26.3.1"}, "notes": ["A carrier's mass is the harmonic mean over directions.", "The distance to the next band is the least at one k-point, among the states within 0.1 eV of the edge.", "The remaining notes are on the crystal's structure and ground state.", "In our tests on compounds of Rh, Ir, Pd, Pt or Au with oxygen or a halogen, the gap in r²SCAN was typically 30 to 50% narrower than HSE06's, which may itself be too wide."], "caution": "Some of these results are doubtful; see the notes after them.", "structure": {"cell": {"a": 9.613, "c": 8.057}, "sites": [["Sr", "3e", 0.3699, 0, 0], ["Sr", "3f", 0.323, 0, 0.5], ["Sr", "6g", 0.0337, 0.7011, 0.7548], ["Rh", "2c", 0, 0, 0.33], ["Rh", "2d", "1/3", "2/3", 0.5603], ["Rh", "2d", "1/3", "2/3", 0.9007], ["Ti", "1a", 0, 0, 0], ["Ti", "2d", "1/3", "2/3", 0.2351], ["O", "3f", 0.8406, 0, 0.5], ["O", "6g", 0.0054, 0.1601, 0.1631], ["O", "6g", 0.1595, 0.5145, 0.7318], ["O", "6g", 0.1829, 0.6831, 0.0654], ["O", "6g", 0.1959, 0.6975, 0.3931]], "relaxed_in": "r²SCAN", "starting_structure": "a guess, made by putting other elements into another crystal's structure, and relaxing or resizing it with learned potentials"}, "values": {"electron_mass_mₑ": 4.8, "electron_masses_by_direction_mₑ": {"in the ab plane": 22, "along c": 1.9}, "electron_density_of_states_mass_mₑ": 8.3, "effective_density_of_conduction_states_at_300_K_per_cm3": 6e+20, "conduction_bottom_at": "L", "distance_to_the_next_conduction_band_eV": 0.0, "hole_mass_mₑ": 4.0, "hole_masses_by_direction_mₑ": {"in the ab plane": 33, "along c": 1.5}, "hole_density_of_states_mass_mₑ": 6.4, "effective_density_of_valence_states_at_300_K_per_cm3": 4.1e+20, "valence_top_at": "Γ", "distance_to_the_next_valence_band_eV": 0.0}, "ground_state": {"method": "r²SCAN", "program": "dft", "energy_above_hull_meV_per_atom": 0, "magnetic_order": "none"}, "notes_on_the_results": {"notes": ["HSE06 puts the conduction bottom at Γ, so the electrons' masses may differ from these."], "on_the_method": {"known_error": "We have no test on bands as narrow as its electrons' and holes', whose masses depend strongly on the functional, and whose real carriers often hop as small polarons."}}, "run_times": {"this_property": ["r²SCAN single point with band energies, 5 runs (48 atoms, 18 k-points): from 27 s (bands at 19 k-points) to 5.5 min (bands at 320 k-points) on 16 vCPUs (AMD EPYC), summing to 16 min.", "BoltzTraP2, band interpolation and Boltzmann transport (48 atoms, 26 bands, 310 irreducible k-points): 6 s on 4 vCPUs (AMD EPYC).", "Together these used 4.2 vCPU-hours."]}}